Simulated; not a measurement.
{"material": "Cmcm Ta₃N₅(001) on C2/m As₂Te₃(100)", "family": "junctions of semiconductors and insulators", "design": {"substrate": "As2Te3", "film": "Ta3N5", "fit": 1}, "method": "One abrupt interface between two stoichiometric slabs in vacuum, at 0 K, with the film strained to the substrate. Indices are on the axes of each space group's standard setting. Each crystal was relaxed beforehand in r²SCAN+rVV10 in VASP. The learned potential PET-MAD ranked its faces and endings, and with D3 chose the arrangement, and but for magnetic metals and some other magnets set the film's thinning and inner displacements and each slab's far face, which DFT holds as they are. r²SCAN+rVV10 in our DFT code (PAW, 480 eV, dipole correction) relaxed up to 6 Å on each side of the interface, and the same atoms of each slab alone, for up to three pairs of endings. The values are those of the pair with the highest work of separation less the cost of its two cuts, which is the potential's less what the bare slabs gain in DFT. Band edges are those of the unstrained bulk crystals in HSE06, plus any spin–orbit shift from r²SCAN in VASP, lined up by the atoms' potentials in each slab's middle, and followed to the interface along any field there.", "check_against_measurements": {"summary": "The valence offsets were compared with published measurements on 103 pairs, whatever face was measured, and the conduction offsets on 40, many of them derived from measured gaps. They were 0.91 and 0.93 eV off (root mean square). Half of the valence offsets were within 0.38 eV, but 19 missed by over 1 eV, and the worst by 3.9 eV. Sorted afterwards, those with a face that is said to be made neutral by a partly filled plane, or with a warning of a field, did no better than predicting no change, and those with a gap of over 6 eV were about 1.2 eV off. The work and the dipole are unchecked. About a fifth of the library was added after this comparison: most of its magnets, ordered alloys and semimetals, every crystal of over 24 atoms, and those with Pr, Nd or a noble gas.", "properties": {"valence offset": {"bar": "missed, with a mean error in a change of 0.92 eV, against a bar of 0.35 and 1.76 for predicting no change", "least_change_taken_as_resolved": "0.95 eV"}, "conduction offset": {"bar": "missed, with a mean error in a change of 0.70 eV, against a bar of 0.35 and 1.42 for predicting no change", "least_change_taken_as_resolved": "0.95 eV"}}}, "known_limit": "Our DFT code often warns that a k-mesh, which is shifted off Γ, lacks the crystal's symmetry. For 107 bulk crystals with that warning, the HSE06 gaps were within 0.1 eV of VASP's. Its effect on the slabs is untested.", "warnings": ["Spin–orbit coupling may close or invert As₂Te₃'s gap, which these edges don't allow for, so they may be out by a few tenths of an eV.", "Nothing tests how far the two crystals would react in time, or whether this interface could be grown. Other faces, endings or oxygen contents can give very different values."], "substrate": {"formula": "As2Te3", "space_group": "C2/m", "lattice_lengths_A": [14.653, 4.022, 10.022], "face": "(100)", "cells_in_the_ending": 1, "outer_planes_before_relaxing": "Te, AsTe at 1.3 Å, AsTe at 2.6 Å", "on_the_relaxed_bare_face": "each element's outermost atom lies at a depth of 0.0 Å for Te and 1.2 Å for As", "hse06_gap_eV": 0.67, "r2scan_rvv10_gap_without_spin_orbit_coupling_eV": 0.57, "spin_orbit_coupling_included": true, "bare_ionisation_energy_eV": 4.88, "bare_electron_affinity_eV": 4.21}, "film": {"formula": "Ta3N5", "space_group": "Cmcm", "lattice_lengths_A": [3.874, 10.24, 10.272], "face": "(001)", "cells_in_the_ending": 1, "outer_planes_before_relaxing": "TaN, N at 0.6 Å, TaN at 2.0 Å", "on_the_relaxed_bare_face": "each element's outermost atom lies at a depth of 0.0 Å for N and 0.2 Å for Ta", "note": "The lattice lengths are the unstrained crystal's, and the bare levels the strained film's.", "hse06_gap_eV": 2.24, "r2scan_rvv10_gap_without_spin_orbit_coupling_eV": 1.58, "spin_orbit_coupling_included": true, "bare_ionisation_energy_eV": 5.12, "bare_electron_affinity_eV": 2.89}, "fit": "2 cells of Ta₃N₅(001) on 1 of As₂Te₃(100), with [100] along [010], in 40.3 Å² and 120 atoms; the film is strained by +3.8% and −2.1% in the plane and −0.7% along its normal", "values": {"valence_offset_eV": -0.27, "conduction_offset_eV": 1.3, "work_of_separation_J_per_m2": 0.66, "shortest_distance_across_A": 3.05, "interface_dipole_eV": -0.02, "alignment": "straddling (type I), with the lower conduction edge in As₂Te₃ and the higher valence edge in As₂Te₃"}, "standard_errors": {}, "definitions": {"valence_offset_eV": "The film's valence edge less the substrate's.", "conduction_offset_eV": "The film's conduction edge less the substrate's.", "work_of_separation_J_per_m2": "The energy to part the interface into two relaxed slabs, with the film still strained.", "shortest_distance_across_A": "The shortest distance between an atom of the substrate and one of the film.", "interface_dipole_eV": "How far joining raises the film's levels against the substrate's, from where a common vacuum level puts them."}, "search": ["the learned potential PET-MAD, with D3's dispersion, relaxed 32 placings, and has a work of separation of 0.81 J/m² for this one", "As₂Te₃ ends, before relaxing and in one cell of its face, in Te, AsTe at 1.3 Å, AsTe at 2.6 Å", "Ta₃N₅ ends, before relaxing and in one cell of its face, in TaN, N at 0.6 Å, TaN at 2.0 Å"], "other_endings": [], "bonding": "shortest distance across 3.05 Å (Ta–Te, the film's atom first); contacts within 1.17 times their covalent radii and 0.7 Å of both atoms' shortest: Ta–Te 5.0 per nm² at 3.05–3.09 Å", "structure": {"cell_A": [[4.022, 0.0, 0.0], [0.0, 10.022, 0.0], [0.0, 0.0, 67.2]], "symbols": "Te As Te As Te Te As Te As Te Te As Te As Te Te As Te As Te Te As Te As Te Te As Te As Te Te As Te As Te Te As Te As Te Ta N N Ta N N N Ta Ta N N Ta N N N Ta Ta N N Ta N N N Ta Ta N N Ta N N N Ta Ta N N Ta N N N Ta Ta N N Ta N N N Ta Ta N N Ta N N N Ta Ta N N Ta N N N Ta Ta N N Ta N N N Ta Ta N N Ta N N N Ta", "substrate_atoms": 40, "positions_from_the_learned_potential_A": [[2.01, 5.13, 6.65], [4.02, 6.5, 7.85], [4.01, 1.83, 8.07], [2.0, 3.48, 9.19], [2.0, 8.78, 9.5], [4.02, 5.36, 10.22], [4.01, 0.61, 10.53], [2.0, 2.27, 11.65], [2.01, 7.55, 11.82], [0.0, 8.96, 13.03], [4.02, 4.61, 14.02], [2.01, 6.02, 15.23], [2.01, 1.3, 15.4], [4.02, 2.95, 16.51], [4.02, 8.18, 16.78], [2.01, 4.8, 17.57], [2.01, 0.01, 17.84], [4.02, 1.66, 18.95], [4.02, 6.96, 19.12], [2.01, 8.37, 20.33], [2.01, 4.02, 21.32], [0.0, 5.43, 22.53], [4.02, 0.71, 22.71], [2.01, 2.36, 23.82], [2.01, 7.59, 24.09], [4.02, 4.21, 24.87], [0.0, 9.44, 25.14], [2.01, 1.07, 26.25], [2.01, 6.37, 26.43], [0.0, 7.78, 27.63], [4.02, 3.43, 28.63], [1.98, 5.0, 29.9], [2.01, 0.14, 29.9], [4.01, 1.93, 30.89], [0.0, 6.96, 31.15], [2.01, 3.59, 32.11], [2.01, 8.97, 32.31], [0.0, 0.42, 33.55], [0.0, 5.77, 33.51], [2.01, 7.07, 34.73], [2.01, 4.84, 60.34], [4.02, 5.32, 60.55], [0.0, 8.11, 59.87], [0.0, 6.51, 58.77], [2.01, 5.87, 58.67], [0.01, 7.97, 57.29], [0.0, 5.32, 56.88], [2.02, 4.78, 56.7], [0.01, 7.07, 55.47], [2.01, 6.56, 55.34], [2.01, 3.89, 54.88], [2.02, 5.44, 53.55], [0.0, 6.02, 53.55], [2.01, 3.89, 52.22], [2.01, 6.56, 51.75], [0.01, 7.07, 51.62], [2.01, 4.77, 50.37], [0.0, 5.29, 50.24], [0.0, 7.96, 49.77], [4.02, 6.41, 48.44], [2.01, 5.83, 48.44], [0.0, 7.95, 47.11], [0.0, 5.29, 46.65], [2.01, 4.78, 46.52], [0.01, 7.07, 45.26], [2.01, 6.56, 45.14], [2.01, 3.89, 44.67], [2.02, 5.44, 43.34], [0.0, 6.02, 43.34], [2.01, 3.89, 42.01], [2.01, 6.56, 41.54], [0.01, 7.07, 41.41], [2.02, 4.76, 40.2], [0.0, 5.31, 40.04], [0.01, 7.98, 39.58], [0.0, 6.48, 38.17], [2.01, 5.86, 38.27], [0.01, 8.01, 36.91], [0.0, 5.19, 36.55], [2.01, 4.81, 36.6], [0.0, 9.85, 60.34], [2.01, 0.31, 60.55], [2.01, 3.1, 59.87], [2.01, 1.5, 58.77], [0.0, 0.86, 58.67], [2.02, 2.95, 57.29], [2.01, 0.31, 56.88], [0.01, 9.79, 56.7], [2.02, 2.06, 55.47], [0.0, 1.54, 55.34], [0.0, 8.9, 54.88], [0.01, 0.43, 53.55], [2.01, 1.01, 53.55], [0.0, 8.9, 52.22], [0.0, 1.54, 51.75], [2.02, 2.06, 51.62], [0.0, 9.79, 50.37], [2.01, 0.28, 50.24], [2.01, 2.95, 49.77], [2.01, 1.39, 48.44], [0.0, 0.82, 48.44], [2.02, 2.94, 47.11], [2.01, 0.28, 46.65], [0.0, 9.79, 46.52], [2.02, 2.06, 45.26], [0.0, 1.54, 45.14], [0.0, 8.9, 44.67], [0.01, 0.43, 43.34], [2.01, 1.01, 43.34], [0.0, 8.9, 42.01], [0.0, 1.54, 41.54], [2.02, 2.06, 41.41], [0.02, 9.82, 40.17], [2.01, 0.32, 40.03], [2.02, 2.95, 39.59], [2.02, 1.48, 38.06], [0.0, 0.84, 38.19], [2.02, 2.99, 36.88], [2.01, 0.19, 36.45], [0.0, 9.79, 36.49]], "relaxed_positions_A": [[2.01, 5.13, 6.65], [4.02, 6.5, 7.85], [4.01, 1.83, 8.07], [2.0, 3.48, 9.19], [2.0, 8.78, 9.5], [4.02, 5.36, 10.22], [4.01, 0.61, 10.53], [2.0, 2.27, 11.65], [2.01, 7.55, 11.82], [0.0, 8.96, 13.03], [4.02, 4.61, 14.02], [2.01, 6.02, 15.23], [2.01, 1.3, 15.4], [4.02, 2.95, 16.51], [4.02, 8.18, 16.78], [2.01, 4.8, 17.57], [2.01, 0.01, 17.84], [4.02, 1.66, 18.95], [4.02, 6.96, 19.12], [2.01, 8.37, 20.33], [2.01, 4.02, 21.32], [0.0, 5.43, 22.53], [4.02, 0.71, 22.71], [2.01, 2.36, 23.82], [2.01, 7.59, 24.09], [4.02, 4.21, 24.87], [0.0, 9.44, 25.14], [2.01, 1.07, 26.25], [2.01, 6.37, 26.43], [0.0, 7.78, 27.63], [4.02, 3.43, 28.63], [2.01, 4.97, 29.91], [2.01, 0.16, 29.88], [4.02, 1.89, 30.88], [0.0, 6.95, 31.19], [2.01, 3.56, 32.12], [2.01, 8.92, 32.33], [0.0, 0.42, 33.55], [0.0, 5.8, 33.56], [2.01, 7.17, 34.76], [2.01, 4.8, 60.4], [4.02, 5.27, 60.6], [-0.0, 8.07, 59.93], [0.0, 6.47, 58.83], [2.01, 5.83, 58.72], [0.01, 7.92, 57.35], [0.0, 5.28, 56.94], [2.02, 4.73, 56.76], [0.01, 7.03, 55.53], [2.01, 6.51, 55.4], [2.01, 3.85, 54.93], [2.02, 5.4, 53.6], [0.0, 5.98, 53.6], [2.01, 3.85, 52.27], [2.01, 6.51, 51.81], [0.0, 7.03, 51.67], [2.01, 4.73, 50.43], [0.0, 5.25, 50.3], [0.0, 7.91, 49.83], [4.02, 6.36, 48.5], [2.01, 5.78, 48.5], [0.0, 7.91, 47.17], [0.0, 5.25, 46.7], [2.01, 4.73, 46.58], [0.01, 7.03, 45.32], [2.01, 6.51, 45.19], [2.01, 3.85, 44.73], [2.02, 5.4, 43.4], [0.0, 5.98, 43.4], [2.01, 3.85, 42.07], [2.01, 6.51, 41.6], [0.0, 7.03, 41.47], [2.01, 4.74, 40.27], [0.0, 5.26, 40.09], [0.0, 7.93, 39.64], [0.0, 6.46, 38.25], [2.01, 5.82, 38.32], [0.0, 7.99, 36.96], [0.0, 5.2, 36.55], [2.01, 4.77, 36.65], [-0.0, 9.81, 60.4], [2.01, 0.26, 60.6], [2.01, 3.06, 59.93], [2.01, 1.45, 58.83], [0.0, 0.82, 58.72], [2.02, 2.91, 57.35], [2.01, 0.26, 56.94], [0.01, 9.75, 56.76], [2.02, 2.02, 55.53], [0.0, 1.5, 55.4], [0.0, 8.86, 54.93], [0.01, 0.39, 53.6], [2.01, 0.97, 53.6], [-0.0, 8.86, 52.27], [0.0, 1.5, 51.81], [2.02, 2.02, 51.67], [0.0, 9.74, 50.43], [2.01, 0.24, 50.3], [2.01, 2.9, 49.83], [2.01, 1.35, 48.5], [0.0, 0.77, 48.5], [2.01, 2.9, 47.17], [2.01, 0.24, 46.7], [0.0, 9.74, 46.58], [2.02, 2.02, 45.32], [0.0, 1.5, 45.19], [0.0, 8.86, 44.73], [0.01, 0.39, 43.4], [2.01, 0.97, 43.4], [-0.0, 8.86, 42.07], [0.0, 1.5, 41.6], [2.02, 2.02, 41.47], [0.0, 9.78, 40.26], [2.01, 0.25, 40.08], [2.02, 2.91, 39.65], [2.01, 1.45, 38.17], [0.0, 0.79, 38.27], [2.01, 2.97, 36.97], [2.01, 0.21, 36.48], [0.0, 9.78, 36.56]], "largest_force_eV_per_A": 0.035}, "run_times": ["structure search with the learned potential PET-MAD and D3 (120 atoms): 298 s on 16 vCPUs (AMD EPYC).", "r²SCAN+rVV10 potentials and edges of a bulk crystal in our DFT code, 2 runs (10 to 16 atoms): 6 s each on 16 vCPUs (AMD EPYC).", "HSE06 band edges of a bulk crystal in our DFT code, 2 runs (10 to 16 atoms): 13 to 19 s each on 16 vCPUs (AMD EPYC).", "r²SCAN+rVV10 relaxation of a slab in our DFT code, 3 runs (40 to 120 atoms): 58 to 873 s each on 16 vCPUs (AMD EPYC).", "r²SCAN+rVV10 single point of a slab in our DFT code, 3 runs (40 to 120 atoms): 22 to 178 s each on 16 vCPUs (AMD EPYC)."]}